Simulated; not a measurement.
{"title": "Ordered monolayers of R–SiMe₂(NMe₂) (R = dodecyl) on β-Si₃N₄(0001) with 6.0 OH and 6.0 NH per nm²", "method": "Plane-wave PAW DFT in VASP 6.6.1, at 0 K with no vibrations. rev-vdW-DF2 relaxed the structures, and r²SCAN+rVV10, optB88-vdW and BEEF-vdW are single points on those. The three vdW-DFs use VASP's recommended PAW datasets at 500 eV, and r²SCAN+rVV10 harder ones at 600 eV. The single points have real-space projectors, a dipole correction and on a metal a finer mesh of k-points than the relaxations. Smearing is Gaussian, of 0.15 eV on a metal and otherwise 0.03, and energies are extrapolated to none. At each density, rigid molecules with extended chains were packed from random starts, the learned potential PET-MAD-S with D3 relaxed and varied the best of those, and DFT relaxed the lowest few. The free molecule is the lowest of up to four conformers, with its chain extended.", "known_errors": "This kind of calculation missed our marks against measured monolayers, each of which was compared at its measured density, or else at the one with the lowest energy per molecule. For 33 layers the change of work function was off by 0.5 to 0.6 eV (69 to 87%, by the functional), mostly too negative, which is about as poor as guessing one value. Only 8 of those were measured from a clean face, and there rev-vdW-DF2 was off by 0.4 eV (56%). The tilts of 22 were off by 23° (109%), mostly too large. The thicknesses of 13 were off by 18%, and the densities of 18 by 19%, both mostly too small. The energies are unchecked. A second, harder search of 55 random layers found a packing over 0.1 eV lower for 3 of them, by up to 0.3 eV (16%). It moved their changes of work function, which depend strongly on the packing, by about 0.14 eV (12%) on average, and by up to 1.6 eV. Finer k-points moved 16 layers' energies by at most 0.02 eV (0.3% on average). The layer is a perfect crystal with at most three molecules in its cell, on a flat face. So small a cell can space the heads unevenly, which overstates a layer's crowding. A real layer has disordered chains, domains and pinholes, and may rebuild the face, as thiolates do on Cu, Ag and Au by binding adatoms. The search started from the stated form of the head, with acidic protons free to move, so another form may be lower. No barrier to forming the layer, or to its falling apart, was calculated. The energies leave out the entropy that a gas loses on binding, and any solvent, so they don't by themselves say which density forms. ", "face": {"name": "β-Si₃N₄(0001) with 6.0 OH and 6.0 NH per nm²", "made": "The slab was cut from the bulk crystal, with five atomic planes. Its lowest layers are held at the bulk's places, and their cut bonds are capped with H. Its top was annealed with the learned potential PET-MAD-S 1.6, and r²SCAN+rVV10 then chose among several forms. It keeps the lattice constants of r²SCAN+rVV10, and was relaxed again in each layer's own cell.", "caveat": "The crystal's own narrow channels run straight through the slab, to its held back. Its lowest empty level lies at its back.", "known_error": "The values are for the face as it was prepared, unless a doubt says otherwise."}, "molecule": {"formula": "C₁₆H₃₇NSi", "smiles": "CN(C)[Si](C)(C)CCCCCCCCCCCC", "R": "dodecyl"}, "equation": "O–H* + R–SiMe₂(NMe₂) → O–SiMe₂R* + HNMe₂", "notation": "* marks what is on the face, and a negative energy is downhill from the clean face and the gas. A tilt is from the face's normal, and the thickness runs from the clean face's highest atom to each molecule's highest, both other than H, and is averaged over the cell's molecules. The change of work function is that of the vacuum level over the face, against that under the slab. It leaves out band bending.", "layers": [{"molecules_per_nm²": 2.0, "area_per_molecule_Å²": 50.0, "molecules_in_the_cell": 1, "k_points": "3×3", "energy_per_area_in_rev-vdW-DF2_eV_per_nm²": -3.2, "tilt_of_each_tail_degrees": [67], "thickness_Å": 7.9, "gauche_bonds_within_the_cell's_tails": 0, "each_molecule's_bonds_to_the_face_Å": ["Si–O 1.69"], "packings_relaxed_with_the_potential": 80, "DFT's_other_packings_above_it_eV_per_molecule": [0.0, 0.03]}], "structure_of_one_layer": {"molecules_per_nm²": 2.0, "cell_Å": [[6.579, 3.798, 0.0], [-6.579, 3.798, 0.0], [0.0, 0.0, 48.0]], "atoms_Å": ["Si 1.52 2.21 2.20 held", "H 1.97 1.46 1.00 held", "Si 3.91 4.01 2.20 held", "H 4.33 4.77 1.00 held", "Si 1.15 5.18 2.20 held", "H 0.28 5.16 1.00 held", "N 2.19 3.80 2.20 held", "N -0.20 2.39 2.20 held", "H -0.66 2.73 1.36 held", "N -1.97 6.22 2.20 held", "H -2.03 5.66 1.36 held", "N -4.41 2.78 2.20 held", "H -3.89 3.00 1.36 held", "Si -1.52 5.39 3.65 held", "Si -3.91 3.59 3.65 held", "Si -1.15 2.42 3.65 held", "N -2.19 3.80 3.65 held", "N 0.20 5.20 3.65 held", "N 1.97 1.37 3.65 held", "N 4.41 4.82 3.65 held", "Si 1.51 2.21 5.12", "Si 3.92 4.00 5.11", "Si 1.15 5.19 5.11", "N 2.20 3.80 5.14", "N -0.22 2.39 5.12", "N -1.97 6.21 5.11", "N -4.40 2.79 5.11", "Si -1.52 5.39 6.58", "Si -3.93 3.59 6.59", "Si -1.16 2.41 6.59", "N -2.20 3.79 6.69", "N 0.21 5.20 6.56", "N 1.95 1.38 6.59", "N 4.43 4.79 6.58", "Si 1.54 2.20 8.07", "Si 3.88 4.04 8.06", "Si 1.13 5.16 8.04", "N 2.18 3.80 8.19", "N -0.18 2.41 8.04", "H -0.46 3.18 8.66", "N -2.02 6.24 8.01", "H -2.53 5.60 8.63", "N -4.44 2.72 7.97", "H -3.91 2.94 8.81", "O 2.12 1.37 9.36", "O 4.39 4.87 9.38", "H -1.29 1.46 9.20", "O 0.11 5.11 9.34", "H -0.64 5.74 9.18", "Si -4.60 5.01 11.03", "C -4.42 3.19 11.39", "C -6.28 5.66 11.57", "C -3.24 5.97 11.92", "C -2.00 5.14 12.30", "C -1.06 5.86 13.27", "C 0.18 5.03 13.62", "C 1.11 5.72 14.62", "C 2.52 5.12 14.66", "C 3.48 5.87 15.58", "C 4.91 5.35 15.52", "C 5.88 6.10 16.44", "C 7.32 5.60 16.34", "C 8.29 6.31 17.28", "C 9.72 5.81 17.15", "H -5.26 2.60 10.98", "H -3.48 2.77 11.00", "H -4.41 3.04 12.48", "H -7.11 5.03 11.22", "H -6.32 5.67 12.67", "H -6.45 6.69 11.22", "H -2.95 6.87 11.34", "H -3.70 6.36 12.85", "H -1.44 4.86 11.39", "H -2.31 4.19 12.76", "H -0.74 6.82 12.83", "H -1.61 6.11 14.19", "H 0.74 4.82 12.69", "H -0.13 4.04 14.01", "H 0.66 5.69 15.63", "H 1.19 6.79 14.37", "H 2.93 5.11 13.63", "H 2.46 4.06 14.96", "H 3.11 5.83 16.62", "H 3.47 6.95 15.30", "H 5.28 5.42 14.47", "H 4.93 4.27 15.77", "H 5.53 6.00 17.49", "H 5.85 7.18 16.21", "H 7.67 5.71 15.29", "H 7.34 4.51 16.55", "H 7.94 6.19 18.32", "H 8.26 7.40 17.08", "H 10.09 5.91 16.12", "H 9.79 4.74 17.42", "H 10.42 6.36 17.81"]}, "run_times": ["rev-vdW-DF2 relaxation of a molecule in VASP, with the learned potential PET-MAD-S choosing the steps, 4 runs (55 atoms): 516 to 1,080 s each on 32 vCPUs (AMD EPYC).", "single points of a molecule in VASP, in rev-vdW-DF2, optB88-vdW, BEEF-vdW (55 atoms): 659 s on 32 vCPUs (AMD EPYC).", "single points of a molecule in VASP, in r²SCAN+rVV10 (55 atoms): 802 s on 32 vCPUs (Intel Xeon).", "rev-vdW-DF2 relaxation of a molecule in VASP, with the learned potential PET-MAD-S choosing the steps (10 atoms): 458 s on 8 vCPUs (AMD EPYC).", "single points of a molecule in VASP, in rev-vdW-DF2, optB88-vdW, BEEF-vdW (10 atoms): 708 s on 8 vCPUs (AMD EPYC).", "single points of a molecule in VASP, in r²SCAN+rVV10 (10 atoms): 599 s on 8 vCPUs (AMD EPYC).", "search over packings with the learned potential PET-MAD-S and D3 (95 atoms): 548 s on 16 vCPUs (AMD EPYC).", "rev-vdW-DF2 relaxation in VASP, with the learned potential PET-MAD-S choosing the steps, 3 runs (95 atoms): 502 to 605 s each on 32 vCPUs (AMD EPYC).", "rev-vdW-DF2 relaxation in VASP, with the learned potential PET-MAD-S choosing the steps, 2 runs (50 atoms): 718 to 1,032 s each on 16 vCPUs (AMD EPYC, Intel Xeon).", "single points in VASP, in rev-vdW-DF2, optB88-vdW, BEEF-vdW (95 atoms): 873 s on 32 vCPUs (Intel Xeon).", "single points in VASP, in r²SCAN+rVV10, 2 runs (50 to 95 atoms): 387 to 699 s each on 32 vCPUs (AMD EPYC).", "single points in VASP, in rev-vdW-DF2, with spin (95 atoms): 414 s on 32 vCPUs (AMD EPYC).", "single points in VASP, in rev-vdW-DF2, optB88-vdW, BEEF-vdW (50 atoms): 761 s on 16 vCPUs (AMD EPYC)."]}